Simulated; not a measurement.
{"material": "Im-3m Ta(110) on Pbca PdSe₂(001)", "family": "metals on semiconductors and insulators", "design": {"substrate": "PdSe2", "film": "Ta", "fit": 1}, "method": "One abrupt interface between two stoichiometric slabs in vacuum, at 0 K, with the film strained to the substrate. Indices are on the axes of each space group's standard setting. Each crystal was relaxed beforehand in r²SCAN+rVV10 in VASP. The learned potential PET-MAD ranked its faces and endings, and with D3 chose the arrangement, and but for magnetic metals and some other magnets set the film's thinning and inner displacements and each slab's far face, which DFT holds as they are. r²SCAN+rVV10 in our DFT code (PAW, 480 eV, dipole correction) relaxed up to 6 Å on each side of the interface, and the same atoms of each slab alone, for up to three pairs of endings. The values are those of the pair with the highest work of separation less the cost of its two cuts, which is the potential's less what the bare slabs gain in DFT. Band edges are those of the unstrained bulk crystals in HSE06, plus any spin–orbit shift, lined up by the atoms' potentials in each slab's middle, and followed to the interface along any field there. The spin–orbit shifts of PdSe₂ are HSE06's own, on that build. They're how far the whole zone's edges move, against the mean potential, when the coupling is turned on.", "check_against_measurements": {"summary": "The barriers were compared with published measurements on 249 pairs, whatever face was measured and with a pair's two barriers related by its measured gap, and were 0.45 eV off for electrons and 0.53 for holes (root mean square), with the largest misses on wide gaps. Their differences between two substrates under one metal beat predicting none, though for electrons only narrowly without the gaps of over 5 eV, but those between two metals on one substrate didn't: they were 0.44 eV off against 0.38, though 70% of those measured at 0.2 eV or more had the right sign. The works were compared with those of 62 pairs, mostly from liquid drops on ceramics or glass and then raised by 28% (the median by which the solid metals' calculated surface energies exceed their liquids' measured surface tensions), and were 0.76 J/m² too high on average, most of all on nitrides, SiC and diamond, and their differences were worse than predicting none (1.04 against 0.54 J/m²). The dipole is unchecked. Where two metals' barriers were calculated to differ by 0.65 eV or more, the measured difference was typically a third of that, so a ranking of metals is the calculation's, and may not hold in real contacts. The 25 electron barriers that were calculated at 0.6 eV or less, with 1.5 eV or more for holes, were 0.5 eV too low on average. About a fifth of the library was added after this comparison: most of its magnets, ordered alloys and semimetals, every crystal of over 24 atoms, and those with Pr, Nd or a noble gas. Eleven electron barriers with those metals, seven of them Cr's, were then 0.77 eV off, or 0.43 without Cr on BN, which was 2.2 eV too low. Three more were stopped unfinished.", "properties": {"electron barrier": {"bar": "missed, with an error in a change of substrate of 0.63 eV, against a bar of 0.40 and 1.31 for predicting no change", "least_change_taken_as_resolved": "0.65 eV"}, "hole barrier": {"bar": "missed, with an error in a change of substrate of 0.80 eV, against a bar of 0.40 and 1.71 for predicting no change", "least_change_taken_as_resolved": "0.8 eV"}}, "failed": {"a barrier's change between two metals on one substrate": "an error of 0.44 eV, against a bar of 0.40 and 0.38 for predicting no change", "work of separation": "an error in a change of 1.04 J/m², against a bar of 0.45 and 0.54 for predicting no change"}}, "known_limit": "Against measurements of liquid metals on crystals with a gap, this method's works of separation did worse than predicting no change. They are those of ideal, clean faces, and can be many times the measured ones, above all on diamond, SiC and nitrides.", "warnings": ["Nothing tests how far the two crystals would react in time, or whether this interface could be grown. Other faces, endings or oxygen contents can give very different values."], "caution": "Some of these results are doubtful; see the notes after them.", "substrate": {"formula": "PdSe2", "space_group": "Pbca", "lattice_lengths_A": [5.777, 5.901, 7.745], "face": "(001)", "cells_in_the_ending": 1, "outer_planes_before_relaxing": "Se₂, Pd₂ at 0.7 Å, Se₂ at 1.4 Å", "on_the_relaxed_bare_face": "each element's outermost atom lies at a depth of 0.0 Å for Se and 0.8 Å for Pd", "hse06_gap_eV": 0.6, "r2scan_rvv10_gap_without_spin_orbit_coupling_eV": 0.07, "spin_orbit_coupling_included": true, "bare_ionisation_energy_eV": 5.09, "bare_electron_affinity_eV": 4.49}, "film": {"formula": "Ta", "space_group": "Im-3m", "lattice_lengths_A": [3.294, 3.294, 3.294], "face": "(110)", "cells_in_the_ending": 1, "outer_planes_before_relaxing": "Ta, Ta at 2.3 Å", "note": "The lattice lengths are the unstrained crystal's, and the bare levels the strained film's.", "bare_work_function_eV": 4.97}, "fit": "9 cells of Ta(110) on 2 of PdSe₂(001), with [1-1-1] along [110], in 68.2 Å² and 117 atoms; the film is strained by +2.5% and −3.7% in the plane and +0.6% along its normal", "values": {"electron_barrier_eV": 0.39, "hole_barrier_eV": 0.21, "work_of_separation_J_per_m2": 3.09, "shortest_distance_across_A": 2.56, "interface_dipole_eV": 0.1}, "standard_errors": {"electron_barrier_eV": 0.2, "hole_barrier_eV": 0.2, "interface_dipole_eV": 0.2}, "definitions": {"electron_barrier_eV": "The substrate's conduction edge less the Fermi level.", "hole_barrier_eV": "The Fermi level less the substrate's valence edge.", "work_of_separation_J_per_m2": "The energy to part the interface into two relaxed slabs, with the film still strained.", "shortest_distance_across_A": "The shortest distance between an atom of the substrate and one of the film.", "interface_dipole_eV": "How far joining raises the film's levels against the substrate's, from where a common vacuum level puts them.", "standard_errors": "Rough allowances for tied endings, a field in a slab, charge in r²SCAN's bands or a semimetal's gap on the k-mesh. They aren't statistical, and leave out the method's own error."}, "search": ["the learned potential PET-MAD, with D3's dispersion, relaxed 32 placings, and has a work of separation of 3.14 J/m² for this one", "PdSe₂ ends, before relaxing and in one cell of its face, in Se₂, Pd₂ at 0.7 Å, Se₂ at 1.4 Å"], "other_endings": [], "bonding": "shortest distance across 2.56 Å (Ta–Se, the film's atom first); contacts within 1.17 times their covalent radii and 0.7 Å of both atoms' shortest: Ta–Se 20.5 per nm² at 2.56–3.21 Å, Ta–Pd 20.5 per nm² at 2.61–3.13 Å", "structure": {"cell_A": [[5.777, 5.901, 0.0], [-5.777, 5.901, 0.0], [0.0, 0.0, 46.08]], "symbols": "Se Se Pd Pd Se Se Se Se Pd Pd Se Se Se Se Pd Pd Se Se Se Se Pd Pd Se Se Se Se Pd Pd Se Se Se Se Pd Pd Se Se Se Se Pd Pd Se Se Se Se Pd Pd Se Se Se Se Pd Pd Se Se Se Se Pd Pd Se Se Se Se Pd Pd Se Se Se Se Pd Pd Se Se Ta Ta Ta Ta Ta Ta Ta Ta Ta Ta Ta Ta Ta Ta Ta Ta Ta Ta Ta Ta Ta Ta Ta Ta Ta Ta Ta Ta Ta Ta Ta Ta Ta Ta Ta Ta Ta Ta Ta Ta Ta Ta Ta Ta Ta", "substrate_atoms": 72, "positions_from_the_learned_potential_A": [[-0.63, 11.13, 6.97], [-2.25, 8.18, 6.97], [-2.86, 5.94, 7.75], [-0.02, 2.99, 7.76], [0.64, 0.72, 8.41], [2.25, 3.67, 8.41], [-2.25, 6.59, 10.78], [-0.64, 9.54, 10.78], [0.0, 0.0, 11.48], [2.89, 2.95, 11.48], [2.24, 5.2, 12.21], [0.65, 2.25, 12.21], [-0.65, 11.1, 14.63], [-2.24, 8.15, 14.63], [-2.89, 5.9, 15.36], [0.0, 2.95, 15.36], [0.65, 0.7, 16.08], [2.24, 3.65, 16.08], [-2.24, 6.6, 18.51], [-0.65, 9.55, 18.51], [0.0, 0.0, 19.23], [2.89, 2.95, 19.23], [2.24, 5.2, 19.95], [0.65, 2.25, 19.95], [-0.65, 11.1, 22.38], [-2.24, 8.15, 22.38], [-2.89, 5.9, 23.1], [0.0, 2.95, 23.1], [0.64, 0.69, 23.82], [2.25, 3.63, 23.82], [-1.98, 5.96, 25.93], [-0.68, 9.08, 25.72], [-0.44, 10.93, 27.31], [-0.8, 7.32, 27.62], [3.06, 3.21, 27.94], [0.88, 1.15, 27.96], [-0.63, 5.23, 6.97], [3.53, 8.18, 6.97], [2.92, 5.94, 7.75], [-0.02, 8.89, 7.76], [0.64, 6.62, 8.41], [-3.52, 3.67, 8.41], [3.53, 6.59, 10.78], [-0.64, 3.64, 10.78], [0.0, 5.9, 11.48], [2.89, 8.85, 11.48], [-3.53, 5.2, 12.21], [0.65, 8.15, 12.21], [-0.65, 5.2, 14.63], [3.53, 8.15, 14.63], [2.89, 5.9, 15.36], [0.0, 8.85, 15.36], [0.65, 6.6, 16.08], [-3.53, 3.65, 16.08], [3.53, 6.6, 18.51], [-0.65, 3.65, 18.51], [0.0, 5.9, 19.23], [2.89, 8.85, 19.23], [-3.53, 5.2, 19.95], [0.65, 8.15, 19.95], [-0.65, 5.2, 22.38], [3.53, 8.15, 22.38], [2.89, 5.9, 23.1], [0.0, 8.85, 23.1], [0.67, 6.58, 23.79], [-3.54, 3.63, 23.79], [3.81, 6.43, 26.08], [-0.9, 3.86, 25.75], [0.01, 4.55, 27.93], [-1.72, 2.5, 27.63], [1.73, 9.7, 27.92], [1.8, 6.29, 27.89], [-2.74, 7.36, 39.11], [-2.42, 5.72, 36.9], [-2.74, 7.36, 34.52], [-2.43, 5.72, 32.19], [-2.76, 7.37, 29.86], [-0.17, 6.05, 39.11], [0.15, 4.41, 36.9], [-0.18, 6.04, 34.52], [0.13, 4.4, 32.22], [-0.23, 6.1, 30.03], [-4.66, 5.39, 39.11], [1.43, 9.65, 36.9], [-4.67, 5.39, 34.52], [1.44, 9.64, 32.17], [-4.66, 5.38, 29.88], [-2.09, 4.08, 39.11], [-1.78, 2.44, 36.9], [-2.1, 4.08, 34.52], [-1.78, 2.42, 32.14], [-2.1, 4.12, 29.87], [0.47, 2.77, 39.11], [0.79, 1.13, 36.9], [0.47, 2.77, 34.52], [0.77, 1.13, 32.17], [0.41, 2.77, 29.9], [-0.81, 9.32, 39.11], [-0.49, 7.68, 36.9], [-0.82, 9.32, 34.52], [-0.51, 7.72, 32.2], [-0.78, 9.31, 29.81], [1.76, 8.01, 39.11], [2.07, 6.37, 36.9], [1.75, 8.01, 34.52], [2.07, 6.37, 32.17], [1.77, 7.99, 29.82], [4.32, 6.7, 39.11], [4.64, 5.06, 36.9], [4.32, 6.7, 34.52], [4.64, 5.06, 32.13], [4.33, 6.64, 29.76], [2.4, 4.73, 39.11], [2.72, 3.09, 36.9], [2.39, 4.73, 34.52], [2.71, 3.09, 32.17], [2.36, 4.73, 29.88]], "relaxed_positions_A": [[-0.63, 11.13, 6.97], [-2.25, 8.18, 6.97], [-2.86, 5.94, 7.75], [-0.02, 2.99, 7.76], [0.64, 0.72, 8.41], [2.25, 3.67, 8.41], [-2.25, 6.59, 10.78], [-0.64, 9.54, 10.78], [0.0, 0.0, 11.48], [2.89, 2.95, 11.48], [2.24, 5.2, 12.21], [0.65, 2.25, 12.21], [-0.65, 11.1, 14.63], [-2.24, 8.15, 14.63], [-2.89, 5.9, 15.36], [0.0, 2.95, 15.36], [0.65, 0.7, 16.08], [2.24, 3.65, 16.08], [-2.24, 6.6, 18.51], [-0.65, 9.55, 18.51], [0.0, 0.0, 19.23], [2.89, 2.95, 19.23], [2.24, 5.2, 19.95], [0.65, 2.25, 19.95], [-0.65, 11.1, 22.38], [-2.24, 8.15, 22.38], [-2.89, 5.9, 23.1], [0.0, 2.95, 23.1], [0.64, 0.7, 23.83], [2.24, 3.64, 23.84], [-1.98, 6.02, 25.97], [-0.63, 9.08, 25.72], [-0.44, 10.9, 27.42], [-0.81, 7.36, 27.78], [3.06, 3.23, 27.99], [0.87, 1.17, 28.01], [-0.63, 5.23, 6.97], [3.53, 8.18, 6.97], [2.92, 5.94, 7.75], [-0.02, 8.89, 7.76], [0.64, 6.62, 8.41], [-3.52, 3.67, 8.41], [3.53, 6.59, 10.78], [-0.64, 3.64, 10.78], [0.0, 5.9, 11.48], [2.89, 8.85, 11.48], [-3.53, 5.2, 12.21], [0.65, 8.15, 12.21], [-0.65, 5.2, 14.63], [3.53, 8.15, 14.63], [2.89, 5.9, 15.36], [0.0, 8.85, 15.36], [0.65, 6.6, 16.08], [-3.53, 3.65, 16.08], [3.53, 6.6, 18.51], [-0.65, 3.65, 18.51], [0.0, 5.9, 19.23], [2.89, 8.85, 19.23], [-3.53, 5.2, 19.95], [0.65, 8.15, 19.95], [-0.65, 5.2, 22.38], [3.53, 8.15, 22.38], [2.89, 5.9, 23.1], [0.0, 8.85, 23.1], [0.67, 6.58, 23.81], [-3.55, 3.64, 23.81], [3.89, 6.44, 26.04], [-0.95, 3.9, 25.8], [-0.1, 4.55, 28.03], [-1.74, 2.46, 27.8], [1.75, 9.72, 27.94], [1.7, 6.29, 27.91], [-2.83, 7.35, 39.2], [-2.51, 5.71, 36.98], [-2.83, 7.35, 34.61], [-2.52, 5.73, 32.29], [-2.82, 7.36, 29.93], [-0.26, 6.04, 39.2], [0.06, 4.4, 36.98], [-0.27, 6.04, 34.61], [0.05, 4.38, 32.32], [-0.27, 6.11, 30.11], [-4.75, 5.38, 39.2], [1.34, 9.65, 36.98], [-4.76, 5.38, 34.61], [1.37, 9.63, 32.26], [-4.73, 5.37, 29.95], [-2.18, 4.07, 39.2], [-1.87, 2.43, 36.98], [-2.19, 4.07, 34.61], [-1.85, 2.41, 32.25], [-2.16, 4.11, 29.97], [0.38, 2.76, 39.2], [0.7, 1.12, 36.98], [0.38, 2.76, 34.61], [0.7, 1.13, 32.28], [0.33, 2.76, 29.96], [-0.9, 9.32, 39.2], [-0.58, 7.68, 36.98], [-0.91, 9.32, 34.61], [-0.6, 7.7, 32.31], [-0.85, 9.33, 29.9], [1.67, 8.01, 39.2], [1.98, 6.37, 36.98], [1.66, 8.01, 34.61], [1.98, 6.38, 32.25], [1.69, 8.01, 29.85], [4.24, 6.7, 39.2], [4.55, 5.06, 36.98], [4.23, 6.69, 34.61], [4.56, 5.06, 32.24], [4.23, 6.63, 29.86], [2.31, 4.73, 39.2], [2.63, 3.09, 36.98], [2.3, 4.73, 34.61], [2.63, 3.09, 32.29], [2.26, 4.72, 29.94]], "largest_force_eV_per_A": 0.051}, "notes_on_the_results": {"warnings": ["The Fermi level has reached r²SCAN's own valence band, whose carriers hold it back, so the barriers are less sure. The edges are read just behind the relaxed atoms.", "The joined cell has rearranged, moving an atom of Pd in PdSe₂ by 2.7 Å, and another search could end elsewhere.", "The comparison with measurements had no search of the whole zone, and took every spin–orbit shift from r²SCAN, so it doesn't test how the edges of PdSe₂ are found here."]}, "run_times": ["structure search with the learned potential PET-MAD and D3 (117 atoms): 182 s on 16 vCPUs (AMD EPYC).", "r²SCAN+rVV10 potentials and edges of a bulk crystal in our DFT code (12 atoms): 7 s on 16 vCPUs (AMD EPYC).", "HSE06 band edges of a bulk crystal in our DFT code (12 atoms): 19 s on 16 vCPUs (AMD EPYC).", "r²SCAN+rVV10 relaxation of a slab in our DFT code, 3 runs (45 to 117 atoms): 57 to 562 s each on 16 vCPUs (AMD EPYC).", "r²SCAN+rVV10 single point of a slab in our DFT code, 3 runs (45 to 117 atoms): 29 to 422 s each on 16 vCPUs (AMD EPYC).", "HSE06 band edges of PdSe₂, at listed points and over the zone, in our DFT code (12 atoms): 21 s on 16 vCPUs (AMD EPYC).", "HSE06 band edges of PdSe₂ over the zone, without and with spin–orbit coupling, each started from r²SCAN, in our DFT code (12 atoms): 339 s on 16 vCPUs (Intel Xeon)."]}